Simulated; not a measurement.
{"formula": "GaTi5S8", "space_group": "C2/m", "property": "plasma frequency and Fermi velocity", "method": {"name": "r²SCAN", "program": "The DFT code and BoltzTraP2 26.3.1", "known_error": "In our tests on 28 metals, its plasma frequencies missed the measured ones by 13% in the median and were mostly too high, most of all in the magnets Fe and FeSn, at 1.7 and 2.6 times the measured."}, "notes": ["BoltzTraP2 interpolated the bands from 842 irreducible k-points. The sums over the Fermi surface are at 300 K, without spin–orbit coupling. The plasma frequency is Drude's, unscreened. All electrons are taken to have one mean free path λ, which isn't calculated. Correlations that make electrons heavier are left out.", "These are the figures of the magnetic order that is given, and can change much with that order.", "The remaining notes are on the crystal's structure and ground state.", "Without a U, r²SCAN can turn an insulating sulfide or selenide with moments into a metal, as r²SCAN did GaV₄S₈ in our tests, though most such metals had no gap in HSE06 either.", "r²SCAN can give a metal moments that are too large, or that the real one lacks, and can choose the wrong order."], "caution": "The crystal's structure or ground state is in some doubt; see the notes after the results.", "values": {"plasma_frequency_eV": 1.45, "rms_fermi_velocity_1e5_m_per_s": 1.94, "resistivity_times_mean_free_path_1e-16_ohm_m2": 48.3, "lowest_plasma_frequency_eV": 0.9, "highest_plasma_frequency_eV": 1.93, "resistivity_times_mean_free_path_along_best_axis_1e-16_ohm_m2": 28.8, "resistivity_times_mean_free_path_along_worst_axis_1e-16_ohm_m2": 115}, "structure": {"cell": {"a": 17.687, "b": 3.427, "c": 8.873, "beta": 104.71}, "sites": [["Ga", "2a", 0, 0, 0], ["Ti", "2d", 0, 0.5, 0.5], ["Ti", "4i", 0.1617, 0, 0.4888], ["Ti", "4i", 0.2071, 0, 0.8513], ["S", "4i", 0.0761, 0, 0.6636], ["S", "4i", 0.2588, 0, 0.3326], ["S", "4i", 0.3394, 0, 0.0037], ["S", "4i", 0.4138, 0, 0.6767]], "relaxed_in": "r²SCAN", "starting_structure": "a guess, made by putting other elements into another crystal's structure, and relaxing or resizing it with learned potentials"}, "ground_state": {"method": "r²SCAN", "program": "dft", "energy_above_hull_meV_per_atom": 78, "magnetic_order": "antiferromagnetic"}, "notes_on_the_results": {"notes": ["The plasma frequency is 1.93 eV along b, 1.33 at 11° from [101] and 0.90 at 25° from c, with a root mean square of 1.45. On their own k-mesh, these sums have 0.40 states per eV and atom at the Fermi level.", "The resistivity times λ is 28.8 × 10⁻¹⁶ Ω m² along b, 53.5 at 14° from [101] and 115 at 24° from [10−1], with a harmonic mean of 48.3.", "The remaining notes are on the crystal's structure and ground state.", "Another structure of this formula, one built by analogy with a form of InTi₅S₈, in space group Cm, lies 7 meV per atom below the crystal."]}, "run_times": {"this_property": ["r²SCAN single point with band energies, 8 runs (28 atoms, 225 k-points, spin-polarised): from 67 s (bands at 56 k-points) to 7.8 min (bands at 320 k-points) on 16 vCPUs, summing to 22 min.", "BoltzTraP2, band interpolation and Boltzmann transport, 4 runs (28 atoms, 24 bands): from 2 s (111 irreducible k-points) to 7 s (842 irreducible k-points) on 4 vCPUs (AMD EPYC), summing to 15 s.", "Together these used 6.0 vCPU-hours."]}}